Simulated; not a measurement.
{"title": "F dissolved in TaSi₂, between its sites and at its vacancies", "series": ["F in silicides, at vacancies", "F in silicides, between the sites", "Light impurities in TaSi₂, at Si vacancies", "Light impurities in TaSi₂, at Ta vacancies", "Light impurities in TaSi₂, between the sites"], "method": "Plane-wave PAW DFT in VASP 6.6.1, in a neutral periodic cell of the ideal crystal, of fixed size, with no spin–orbit coupling. The supercells have no spin, though PBEsol tested the guest's main structures for a moment. The learned potentials PET-OMat-S 1.0 and PET-MAD-S 1.6 proposed structures and shaped the optimiser's steps, and give none of the values. r²SCAN relaxed them with quicker settings: a coarse 2×2×2 k-mesh, a smearing of 0.2 eV, a cutoff of 400 eV, and softer PAW datasets, some with fewer semicore shells. Those also gave the guest's force constants, by central differences with the host held still. Its final energies are single points at 500 eV, with the recommended or harder datasets, on a 5×4×4 mesh in the coarse mesh's density (Harris's energy), extrapolated from a smearing of 0.1 eV to none. For those each structure was given any symmetry that it had within 0.1 Å, and stretched to those datasets' lattice, which was relaxed at 800 eV. r²SCAN+rVV10, PBEsol and RPBE gave single points at those structures on the coarse mesh, stretched to each one's own lattice (for r²SCAN+rVV10 only to first order, by the pressure), and take r²SCAN's correction for the mesh and its force constants. Each relaxed its own gases and elements.", "search": "Each potential relaxed the guest from starts all over the crystal and within 2.8 Å of each vacancy, and shook the lowest forms. Forms with a neighbour of another element in the vacancy, and the guest at that neighbour's site, were also sought. r²SCAN screened the unlike low ones by single points, and relaxed the likeliest. A lower form can be missed, and the guest meets no other defect or guest. Twenty random cases were searched again, harder and from another seed but with the same potentials. They gave no lower interstitial, and one trap that was 0.04 eV lower. ", "definitions": "A solution energy is that of putting one guest atom in the crystal, in the lowest form found, and is positive where that costs energy. It's static unless it has the zero-point energies, of the guest and the gas alone. At a vacancy the guest may take the empty site or lie beside it, and the removed atom joins its own pure element (diamond-cubic Si; body-centred cubic Ta), so those energies are lower in a crystal that is poor in that element, and the sites are not for one equilibrium. A binding energy is that gained when an interstitial guest meets a vacancy that is already there. A solubility is the guests per host atom in equilibrium with 1 bar of each named gas, for an ideal gas and guests that don't meet. Above about −2 it only says how far the guest's activity must fall for the solution to be dilute, and any compound that the guest forms with the host would cap it. Values at a temperature count the guest's own harmonic vibrations and its equivalent places, but not the host's vibrations, expansion, melting or changes of phase, which can be worth a decade or two. A relaxation volume is the defect's swelling of the crystal at a fixed shape: the rise in the cell's pressure times its volume, over the bulk modulus for an even scaling of the perfect crystal. A free crystal's can differ much where the crystal is anisotropic or its atoms shift under pressure, and a small one even in sign. The strain energy is roughly what the even swelling would release, and hasn't been taken off.", "known_errors": "We found no sound measurement for this sort of guest and host, so these values are unchecked. In tests, a still finer mesh moved solution and binding energies by up to 0.07 eV (6%) in eight cases, harder datasets at 600 eV by up to 0.04 eV (1%) in six, and a self-consistent density moved five solution energies by up to 0.03 eV (1%). Seventeen metals' vacancies were within 3% of a second program's. The fine mesh's own correction can be 0.6 eV (20 to 60%), so the other methods, which borrow it, aren't wholly independent. The cell's size wasn't tested. Relaxation volumes come from the coarse mesh, and were up to 12% off for five interstitials, and probably about 20% for copper's vacancy, though one doubtful test gave 50%.", "host": {"name": "TaSi₂", "structure": "CrSi₂ type", "space_group": "P6_222 (180)", "r²SCAN lattice constants, Å": [4.782, 4.781, 6.559], "r²SCAN bulk modulus, under a uniform stretch with no relaxation, GPa": 198, "supercell": "162 sites, about 13 Å or more from their images", "formation energy, eV per atom": {"r²SCAN": -0.45, "r²SCAN+rVV10": -0.48, "PBEsol": -0.58, "RPBE": -0.45}, "r²SCAN mean Bader charges, e": {"Ta": 0.93, "Si": -0.47}}, "forms": {"as an interstitial": {"solution energy, eV": {"from F₂ gas": {"static": {"r²SCAN": 0.91, "r²SCAN+rVV10": 0.85, "PBEsol": 1.05, "RPBE": 1.34}, "with zero-point energies": {"r²SCAN": 0.95, "r²SCAN+rVV10": 0.89, "PBEsol": 1.09, "RPBE": 1.39}}, "from HF, leaving H₂": {"static": {"r²SCAN": 3.73, "r²SCAN+rVV10": 3.67, "PBEsol": 3.85, "RPBE": 4.04}, "with zero-point energies": {"r²SCAN": 3.7, "r²SCAN+rVV10": 3.63, "PBEsol": 3.81, "RPBE": 4.01}}}, "agreement": "r²SCAN, r²SCAN+rVV10, PBEsol and RPBE put the static solution energy from F₂ gas from 0.85 to 1.34 eV, a spread of 54% of r²SCAN's value.", "log₁₀ of the solubility in this form": {"under F₂": {"100 °C": {"r²SCAN": -17.1, "r²SCAN+rVV10": -16.3, "PBEsol": -19.0, "RPBE": -23.0}, "400 °C": {"r²SCAN": -11.4, "r²SCAN+rVV10": -10.9, "PBEsol": -12.4, "RPBE": -14.7}, "800 °C": {"r²SCAN": -8.6, "r²SCAN+rVV10": -8.3, "PBEsol": -9.2, "RPBE": -10.7}}, "under HF and H₂": {"100 °C": {"r²SCAN": -54.5, "r²SCAN+rVV10": -53.6, "PBEsol": -56.1, "RPBE": -58.8}, "400 °C": {"r²SCAN": -32.3, "r²SCAN+rVV10": -31.8, "PBEsol": -33.1, "RPBE": -34.6}, "800 °C": {"r²SCAN": -21.8, "r²SCAN+rVV10": -21.5, "PBEsol": -22.3, "RPBE": -23.3}}}, "r²SCAN's lowest form": {"form": "The guest lies 1.13 Å from the nearest site, which is one of Si.", "guest's nearest atoms' distances, Å": {"Si": [1.72], "Ta": [2.12, 2.14]}, "guest's Bader charge, e": -0.96, "guest's Bader volume, Å³": 8.2, "quanta of the guest's vibrations, meV": [34, 58, 63], "relaxation volume, Å³": 13.0, "strain energy of the fixed cell, eV": 0.04, "atoms around the guest (x y z from it, Å)": "Si 1.28 -0.60 0.98; Ta -0.44 -1.19 -1.71; Ta -1.71 1.11 0.64; Si -0.46 1.91 -1.63; Si -1.73 -1.82 0.59; Si 0.71 2.47 0.66; Si 2.10 0.26 -1.64; Ta 0.81 1.04 2.88; Si -2.78 0.24 -1.58; Si -1.62 -0.40 2.78; Ta 0.80 -3.14 0.62; Ta 3.20 1.00 0.61; Si 2.00 -2.35 -1.56"}, "other low forms": [{"static energy over that form, eV": {"r²SCAN": 0.16, "r²SCAN+rVV10": 0.15, "PBEsol": 0.11, "RPBE": 0.13}, "in r²SCAN": {"form": "The guest lies 1.16 Å from the nearest site, which is one of Si.", "guest's nearest atoms' distances, Å": {"Si": [1.8, 1.86], "Ta": [2.12]}, "guest's Bader charge, e": -1.02, "guest's Bader volume, Å³": 8.5, "quanta of the guest's vibrations, meV": [29, 40, 54], "relaxation volume, Å³": 11.9, "strain energy of the fixed cell, eV": 0.04, "atoms around the guest (x y z from it, Å)": "Si -1.28 0.75 -1.01; Si 0.60 -0.15 1.75; Ta 1.74 -0.92 -0.79; Si -0.86 -2.34 -0.76; Si 1.66 1.95 -0.73; Ta -2.07 1.27 1.51; Si 0.40 2.47 1.44; Si -1.98 -1.62 1.45; Ta -0.81 -0.88 -2.96; Si 1.51 0.55 -2.89; Ta 0.42 -2.95 1.46; Ta 2.81 1.19 1.47; Ta -3.23 -0.88 -0.73; Ta -0.79 3.28 -0.73"}}]}, "at the Si vacancy": {"lone vacancy's formation energy, eV": {"r²SCAN": 1.94, "r²SCAN+rVV10": 2.07, "PBEsol": 2.31, "RPBE": 1.82}, "solution energy, with the making of the vacancy, eV": {"from F₂ gas": {"static": {"r²SCAN": 0.09, "r²SCAN+rVV10": 0.11, "PBEsol": 0.59, "RPBE": 0.54}, "with zero-point energies": {"r²SCAN": 0.12, "r²SCAN+rVV10": 0.13, "PBEsol": 0.61, "RPBE": 0.57}}, "from HF, leaving H₂": {"static": {"r²SCAN": 2.92, "r²SCAN+rVV10": 2.93, "PBEsol": 3.39, "RPBE": 3.24}, "with zero-point energies": {"r²SCAN": 2.86, "r²SCAN+rVV10": 2.87, "PBEsol": 3.33, "RPBE": 3.18}}}, "binding energy, eV": {"static": {"r²SCAN": 2.76, "r²SCAN+rVV10": 2.81, "PBEsol": 2.77, "RPBE": 2.62}, "with zero-point energies": {"r²SCAN": 2.78, "r²SCAN+rVV10": 2.83, "PBEsol": 2.79, "RPBE": 2.65}}, "agreement": "r²SCAN, r²SCAN+rVV10, PBEsol and RPBE put the static binding energy from 2.62 to 2.81 eV, a spread of 7% of r²SCAN's value.", "log₁₀ of the vacancies per host atom that would trap half of the guests": {"100 °C": {"r²SCAN": -37.9, "r²SCAN+rVV10": -38.6, "PBEsol": -38.1, "RPBE": -36.1}, "400 °C": {"r²SCAN": -21.2, "r²SCAN+rVV10": -21.6, "PBEsol": -21.2, "RPBE": -20.2}, "800 °C": {"r²SCAN": -13.4, "r²SCAN+rVV10": -13.7, "PBEsol": -13.4, "RPBE": -12.7}}, "in r²SCAN": {"form": "The guest lies 0.98 Å from the nearest site, which is one of Si. Site with no atom of its own within 0.7 Å: Si (1.0 Å from the guest).", "guest's nearest atoms' distances, Å": {"Si": [1.81], "Ta": [2.28]}, "guest's Bader charge, e": -0.92, "guest's Bader volume, Å³": 9.7, "quanta of the guest's vibrations, meV": [31, 38, 41], "relaxation volume, Å³": 2.2, "strain energy of the fixed cell, eV": 0.0, "atoms around the guest (x y z from it, Å)": "Si -0.09 -1.03 -1.49; Ta -0.04 1.86 -1.31; Ta -0.04 -2.30 0.88; Si 2.39 -0.81 0.88; Si -2.44 -0.87 0.88; Si -2.41 0.48 -1.31; Si 2.43 0.48 -1.32; Ta 2.45 1.92 0.86; Ta -2.48 1.90 0.86; Si 0.02 3.17 0.90; Ta 1.18 -0.23 3.09; Si -1.18 1.09 2.96"}}, "at the Ta vacancy": {"lone vacancy's formation energy, eV": {"r²SCAN": 3.37, "r²SCAN+rVV10": 3.46, "PBEsol": 3.29, "RPBE": 3.0}, "solution energy, with the making of the vacancy, eV": {"from F₂ gas": {"static": {"r²SCAN": 1.91, "r²SCAN+rVV10": 1.9, "PBEsol": 1.86, "RPBE": 2.01}, "with zero-point energies": {"r²SCAN": 1.93, "r²SCAN+rVV10": 1.92, "PBEsol": 1.88, "RPBE": 2.03}}, "from HF, leaving H₂": {"static": {"r²SCAN": 4.73, "r²SCAN+rVV10": 4.72, "PBEsol": 4.66, "RPBE": 4.7}, "with zero-point energies": {"r²SCAN": 4.67, "r²SCAN+rVV10": 4.66, "PBEsol": 4.6, "RPBE": 4.64}}}, "binding energy, eV": {"static": {"r²SCAN": 2.37, "r²SCAN+rVV10": 2.4, "PBEsol": 2.47, "RPBE": 2.34}, "with zero-point energies": {"r²SCAN": 2.4, "r²SCAN+rVV10": 2.43, "PBEsol": 2.5, "RPBE": 2.37}}, "agreement": "r²SCAN, r²SCAN+rVV10, PBEsol and RPBE put the static binding energy from 2.34 to 2.47 eV, a spread of 5% of r²SCAN's value.", "log₁₀ of the vacancies per host atom that would trap half of the guests": {"100 °C": {"r²SCAN": -33.2, "r²SCAN+rVV10": -33.6, "PBEsol": -34.5, "RPBE": -32.8}, "400 °C": {"r²SCAN": -18.8, "r²SCAN+rVV10": -19.0, "PBEsol": -19.5, "RPBE": -18.5}, "800 °C": {"r²SCAN": -12.1, "r²SCAN+rVV10": -12.2, "PBEsol": -12.5, "RPBE": -11.9}}, "in r²SCAN": {"form": "The guest lies 1.2 Å from the nearest site, which is one of Ta. Site with no atom of its own within 0.7 Å: Ta (1.2 Å from the guest).", "guest's nearest atoms' distances, Å": {"Si": [1.76, 2.22]}, "guest's Bader charge, e": -0.94, "guest's Bader volume, Å³": 10.1, "quanta of the guest's vibrations, meV": [21, 31, 50], "relaxation volume, Å³": 1.8, "strain energy of the fixed cell, eV": 0.0, "atoms around the guest (x y z from it, Å)": "Si -1.36 -1.10 -0.18; Si 0.04 -0.27 2.20; Si -1.34 1.90 0.00; Si 0.03 1.01 -2.32; Si 1.18 -2.52 -0.11; Ta -0.06 -1.79 -2.37; Si 2.22 -0.30 -2.20; Si 2.23 0.98 2.02; Ta -0.05 2.45 2.16; Si -2.32 0.97 2.09; Si -2.34 -0.29 -2.27; Si 1.12 3.14 -0.09"}}}, "run_times": ["a perfect crystal, relaxed in r²SCAN in VASP, 4 runs (1 to 9 atoms): 60 to 698 s each on 32 vCPUs (AMD EPYC, Intel Xeon).", "a perfect crystal, relaxed in PBEsol in VASP, 3 runs (1 to 9 atoms): 35 to 310 s each on 32 vCPUs (AMD EPYC, Intel Xeon).", "a perfect crystal, relaxed in RPBE in VASP, 3 runs (1 to 9 atoms): 33 to 345 s each on 32 vCPUs (AMD EPYC, Intel Xeon).", "a perfect crystal, relaxed in r²SCAN+rVV10 in VASP, 3 runs (1 to 9 atoms): 73 to 308 s each on 32 vCPUs (AMD EPYC, Intel Xeon).", "a reference gas, relaxed in r²SCAN in VASP, with its vibrations, 3 runs (2 atoms): 197 to 355 s each on 16 vCPUs (AMD EPYC, Intel Xeon).", "a reference gas, relaxed in PBEsol in VASP, with its vibrations, 3 runs (2 atoms): 142 to 195 s each on 16 vCPUs (AMD EPYC, Intel Xeon).", "a reference gas, relaxed in RPBE in VASP, with its vibrations, 3 runs (2 atoms): 90 to 153 s each on 16 vCPUs (AMD EPYC).", "a reference gas, relaxed in r²SCAN+rVV10 in VASP, with its vibrations, 3 runs (2 atoms): 550 to 829 s each on 16 vCPUs (AMD EPYC).", "single points in r²SCAN and r²SCAN+rVV10 in VASP, with Bader charges by critic2, and r²SCAN's levels on the fine mesh, 11 runs (161 to 163 atoms): 3,279 to 14,368 s each on 32 vCPUs (AMD EPYC, Intel Xeon).", "a PBEsol single point in VASP, on the coarse mesh, 11 runs (161 to 163 atoms): 904 to 1,455 s each on 16 vCPUs (AMD EPYC, Intel Xeon).", "a RPBE single point in VASP, on the coarse mesh, 11 runs (161 to 163 atoms): 842 to 1,518 s each on 16 vCPUs (AMD EPYC, Intel Xeon).", "a search for forms and paths with the learned potential PET-OMat-S 1.0, which only proposes structures (163 atoms): 559 s on 8 vCPUs (Intel Xeon).", "a search for forms and paths with the learned potential PET-MAD-S 1.6, which only proposes structures (163 atoms): 1,616 s on 8 vCPUs (AMD EPYC).", "the choice of the next runs, with any further paths from the learned potential PET-OMat-S 1.0, 4 runs: 1 to 2 s each on 4 vCPUs (AMD EPYC, Intel Xeon).", "a r²SCAN single point in VASP, to screen a proposed structure, 31 runs (161 to 163 atoms): 647 to 1,855 s each on 16 vCPUs (AMD EPYC, Intel Xeon).", "a r²SCAN relaxation in VASP, with the guest's force constants, 8 runs (162 to 163 atoms): 4,112 to 6,081 s each on 32 vCPUs (AMD EPYC, Intel Xeon).", "a r²SCAN search for a saddle in VASP, with the guest's force constants and a descent to its ends, 4 runs (163 atoms): 5,403 to 11,641 s each on 32 vCPUs (AMD EPYC, Intel Xeon).", "PBEsol single points in VASP, with and without spin, 4 runs (162 to 163 atoms): 3,153 to 3,191 s each on 16 vCPUs (AMD EPYC, Intel Xeon).", "a search for single sites' forms with the learned potential PET-MAD-S 1.6, which only proposes structures, 2 runs (161 atoms): 593 to 690 s each on 4 vCPUs (AMD EPYC).", "a search for single sites' forms with the learned potential PET-OMat-S 1.0, which only proposes structures, 2 runs (161 atoms): 375 to 450 s each on 4 vCPUs (AMD EPYC).", "a r²SCAN relaxation in VASP, 2 runs (161 atoms): 1,169 to 3,046 s each on 32 vCPUs (AMD EPYC).", "a search for the guest's forms at a vacancy with the learned potential PET-OMat-S 1.0, which only proposes structures, 4 runs (162 atoms): 189 to 348 s each on 8 vCPUs (AMD EPYC, Intel Xeon).", "a search for the guest's forms at a vacancy with the learned potential PET-MAD-S 1.6, which only proposes structures, 2 runs (162 atoms): 322 to 429 s each on 8 vCPUs (AMD EPYC)."]}